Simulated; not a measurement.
{"formula": "Sr2InReN4", "space_group": "P-1", "property": "band gap", "method": {"name": "HSE06, without phonons or spin–orbit coupling, but for the values that name the coupling", "program": "dft", "known_error": "In our tests on 150 semiconductors to which it gave 1 to 4 eV, HSE06 missed the measured gap by 0.3 eV on average, and was up to about 1 eV too narrow in ionic ones."}, "notes": ["HSE06's band edges were sought on its k-mesh, at points where the ground state's bands lie at or near their edges, and where its own levels pointed to a narrower gap. So a place that symmetry doesn't fix is usually taken from those bands, and is only rough.", "The change that spin–orbit coupling makes to the gap is from HSE06 made self-consistent with it.", "Coordinates of k are in the reciprocal axes of the conventional cell."], "structure": {"cell": {"a": 5.744, "b": 6.172, "c": 8.278, "alpha": 87.12, "beta": 85.4, "gamma": 89.6}, "sites": [["Sr", "2i", 0.2055, 0.226, 0.0237], ["Sr", "2i", 0.2258, 0.2116, 0.5356], ["In", "2i", 0.2869, 0.6882, 0.225], ["Re", "2i", 0.2603, 0.7138, 0.705], ["N", "2i", 0.0801, 0.4791, 0.773], ["N", "2i", 0.1517, 0.9475, 0.8059], ["N", "2i", 0.2462, 0.7833, 0.4877], ["N", "2i", 0.4356, 0.3412, 0.2618]], "relaxed_in": "r²SCAN", "starting_structure": "a guess, made by putting other elements into another crystal's structure, and relaxing or resizing it with learned potentials"}, "values": {"band_gap_eV": 2.1, "gap_type": "indirect", "valence_top_at": "zone-boundary point k = (0.5, 0.5, 0)", "conduction_bottom_at": "zone-boundary point k = (0.5, 0, 0)", "least_direct_gap_eV": 2.39, "least_direct_gap_at": "near k = (0.44, −0.36, 0.09)", "band_gap_with_spin_orbit_eV": 2.08, "least_direct_gap_with_spin_orbit_eV": 2.37}, "ground_state": {"method": "r²SCAN", "program": "dft", "energy_above_hull_meV_per_atom": 0, "band_gap_eV": 1.65, "band_gap_with_spin_orbit_eV": 1.63, "magnetic_order": "none"}, "run_times": {"this_property": ["HSE06 single point with band energies, 2 runs (16 atoms, bands at 3 k-points): 22 s (18 k-points) and 45 s (32 k-points) on 16 vCPUs (Intel Xeon).", "HSE06+SOC single point with band energies (16 atoms, 18 k-points, bands at 3 k-points): 3.0 min on 16 vCPUs (Intel Xeon).", "Together these used 65 vCPU-minutes."]}}